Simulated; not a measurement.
{"formula": "Sc2Mn5B4", "space_group": "Fmmm", "property": "a calculation that gave no result", "of": {"calculation": "magnetocrystalline anisotropy", "settings": {"functional": "r2SCAN", "self-consistent": false}}, "method": {"name": "magnetocrystalline anisotropy, for the crystal as relaxed in r²SCAN", "program": "dft"}, "notes": ["The remaining notes are on the crystal's structure and ground state.", "r²SCAN can give a metal moments that are too large, or that the real one lacks, and can choose the wrong order."], "structure": {"cell": {"a": 4.978, "b": 9.326, "c": 10.864}, "sites": [["Sc", "8i", 0, 0, 0.3546], ["Mn", "4a", 0, 0, 0], ["Mn", "8e", 0.25, 0.25, 0], ["Mn", "8f", 0.25, 0.25, 0.25], ["B", "16m", 0, 0.1404, 0.1396]], "relaxed_in": "r²SCAN", "starting_structure": "a guess, made by putting other elements into a known structure and scaling its cell"}, "ground_state": {"method": "r²SCAN", "program": "dft", "energy_above_hull_meV_per_atom": 169, "magnetic_order": "ferromagnetic"}, "notes_on_the_results": {"notes": ["The anisotropy is not settled, since the spins' response to spin–orbit coupling comes out unstable. An unstable response may be the method's fault, or the calculated collinear order may be no minimum."]}, "run_times": {"this_calculation": ["r²SCAN single point with force-theorem magnetic anisotropy, stopped by an error, 3 runs (11 atoms, 360 k-points, spin-polarised): 35 to 78 s each on 16 vCPUs (AMD EPYC), summing to 2.5 min."]}}